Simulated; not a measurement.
{"material": "Fmmm Rb₂P₃(001) on F-43m InSb(100)", "family": "junctions of semiconductors and insulators", "design": {"substrate": "InSb", "film": "Rb2P3", "fit": 1}, "method": "One abrupt interface between two stoichiometric slabs in vacuum, at 0 K, with the film strained to the substrate. Indices are on the axes of each space group's standard setting. Each crystal was relaxed beforehand in r²SCAN+rVV10 in VASP. The learned potential PET-MAD ranked its faces and endings, and with D3 chose the arrangement, and but for magnetic metals and some other magnets set the film's thinning and inner displacements and each slab's far face, which DFT holds as they are. r²SCAN+rVV10 in our DFT code (PAW, 480 eV, dipole correction) relaxed up to 6 Å on each side of the interface, and the same atoms of each slab alone, for up to three pairs of endings. The values are those of the pair with the highest work of separation less the cost of its two cuts, which is the potential's less what the bare slabs gain in DFT. Band edges are those of the unstrained bulk crystals in HSE06, plus any spin–orbit shift from r²SCAN in VASP, lined up by the atoms' potentials in each slab's middle, and followed to the interface along any field there.", "check_against_measurements": {"summary": "The valence offsets were compared with published measurements on 103 pairs, whatever face was measured, and the conduction offsets on 40, many of them derived from measured gaps. They were 0.91 and 0.93 eV off (root mean square). Half of the valence offsets were within 0.38 eV, but 19 missed by over 1 eV, and the worst by 3.9 eV. Sorted afterwards, those with a face that is said to be made neutral by a partly filled plane, or with a warning of a field, did no better than predicting no change, and those with a gap of over 6 eV were about 1.2 eV off. The work and the dipole are unchecked. About a fifth of the library was added after this comparison: most of its magnets, ordered alloys and semimetals, every crystal of over 24 atoms, and those with Pr, Nd or a noble gas.", "properties": {"valence offset": {"bar": "missed, with a mean error in a change of 0.92 eV, against a bar of 0.35 and 1.76 for predicting no change", "least_change_taken_as_resolved": "0.95 eV"}, "conduction offset": {"bar": "missed, with a mean error in a change of 0.70 eV, against a bar of 0.35 and 1.42 for predicting no change", "least_change_taken_as_resolved": "0.95 eV"}}}, "known_limit": "Our DFT code often warns that a k-mesh, which is shifted off Γ, lacks the crystal's symmetry. For 107 bulk crystals with that warning, the HSE06 gaps were within 0.1 eV of VASP's. Its effect on the slabs is untested.", "warnings": ["Nothing tests how far the two crystals would react in time, or whether this interface could be grown. Other faces, endings or oxygen contents can give very different values."], "caution": "Some of these results are doubtful; see the notes after them.", "substrate": {"formula": "InSb", "space_group": "F-43m", "lattice_lengths_A": [6.528, 6.528, 6.528], "face": "(100)", "cells_in_the_ending": 2, "outer_planes_before_relaxing": "In, Sb₂ at 1.6 Å", "on_the_relaxed_bare_face": "each element's outermost atom lies at a depth of 0.0 Å for In and 0.1 Å for Sb", "hse06_gap_eV": 0.09, "r2scan_rvv10_gap_without_spin_orbit_coupling_eV": 0.09, "spin_orbit_coupling_included": true, "bare_ionisation_energy_eV": 4.36, "bare_electron_affinity_eV": 4.27}, "film": {"formula": "Rb2P3", "space_group": "Fmmm", "lattice_lengths_A": [8.96, 9.588, 14.57], "face": "(001)", "cells_in_the_ending": 1, "outer_planes_before_relaxing": "Rb, P at 1.5 Å, P₂ at 2.6 Å (the cut goes through a plane of Rb₂, and leaves it partly filled, with Rb)", "on_the_relaxed_bare_face": "each element's outermost atom lies at a depth of 0.0 Å for Rb and 1.2 Å for P", "note": "The lattice lengths are the unstrained crystal's, and the bare levels the strained film's.", "hse06_gap_eV": 1.36, "r2scan_rvv10_gap_without_spin_orbit_coupling_eV": 0.94, "spin_orbit_coupling_included": true, "bare_ionisation_energy_eV": 1.42, "bare_electron_affinity_eV": 0.06}, "fit": "1 cell of Rb₂P₃(001) on 2 of InSb(100), with [1-10] along [001], in 42.6 Å² and 68 atoms; the film is strained by +3.0% and −3.7% in the plane and +0.5% along its normal", "values": {"valence_offset_eV": -0.4, "conduction_offset_eV": 0.87, "work_of_separation_J_per_m2": 0.55, "shortest_distance_across_A": 2.61, "interface_dipole_eV": -3.34, "alignment": "straddling (type I), with the lower conduction edge in InSb and the higher valence edge in InSb"}, "standard_errors": {}, "definitions": {"valence_offset_eV": "The film's valence edge less the substrate's.", "conduction_offset_eV": "The film's conduction edge less the substrate's.", "work_of_separation_J_per_m2": "The energy to part the interface into two relaxed slabs, with the film still strained.", "shortest_distance_across_A": "The shortest distance between an atom of the substrate and one of the film.", "interface_dipole_eV": "How far joining raises the film's levels against the substrate's, from where a common vacuum level puts them."}, "search": ["the learned potential PET-MAD, with D3's dispersion, relaxed 32 placings of 2 pairs of endings, and has a work of separation of 0.52 J/m² for this one", "InSb(100) is made neutral by a partly filled outer plane, and ends, before relaxing and in 2 cells of its face, in In, Sb₂ at 1.6 Å", "Rb₂P₃ ends, before relaxing and in one cell of its face, in Rb, P at 1.5 Å, P₂ at 2.6 Å (the cut goes through a plane of Rb₂, and leaves it partly filled, with Rb)"], "other_endings": ["in the same DFT with InSb ending in Sb, In₂ at 1.6 Å, which ranks 0.36 J/m² behind: valence offset +0.29 eV, conduction offset +1.55 eV, dipole −3.40 eV and work of separation 0.46 J/m², with a bare ionisation energy of 5.10 eV for InSb and P–Sb nearest across (its joined cell's furthest atom, of In, moved 0.76 Å; less sure, for charge in r²SCAN's own bands)"], "bonding": "shortest distance across 2.61 Å (P–In, the film's atom first); contacts within 1.17 times their covalent radii and 0.7 Å of both atoms' shortest: P–In 2.3 per nm² at 2.61 Å, Rb–Sb 4.7 per nm² at 3.53 Å", "structure": {"cell_A": [[4.616, 4.616, 0.0], [-4.616, 4.616, 0.0], [0.0, 0.0, 64.0]], "symbols": "In Sb Sb In In Sb Sb In In Sb Sb In In Sb Sb In In Sb Sb In In Sb Sb In In Sb Sb In Rb P P P Rb Rb P P P Rb Rb P P P Rb Rb P P P Rb Rb P P P Rb Rb P P P Rb Rb P P P Rb Rb P P P Rb", "substrate_atoms": 28, "positions_from_the_learned_potential_A": [[-2.29, 6.9, 6.78], [-0.36, 2.31, 6.76], [0.4, 6.92, 6.76], [-4.61, 4.61, 8.45], [0.0, 4.61, 8.45], [2.31, 4.6, 10.11], [-2.3, 4.63, 10.11], [-2.31, 6.92, 11.72], [-2.31, 2.31, 11.72], [0.0, 2.31, 13.36], [0.0, 6.92, 13.36], [-4.62, 4.62, 14.99], [0.0, 4.62, 14.99], [2.31, 4.62, 16.62], [-2.31, 4.62, 16.62], [2.31, 2.31, 18.25], [-2.31, 2.31, 18.25], [-0.0, 2.31, 19.88], [0.0, 6.92, 19.88], [-4.62, 4.62, 21.51], [0.0, 4.62, 21.51], [2.3, 4.62, 23.15], [-2.3, 4.62, 23.11], [2.27, 2.27, 24.77], [-2.34, 2.34, 24.77], [-0.05, 2.01, 26.47], [-0.05, 7.21, 26.46], [0.56, 4.61, 27.17], [-1.2, 2.31, 57.24], [-3.5, 4.62, 55.97], [1.11, 1.85, 54.88], [1.08, 7.38, 54.88], [-0.84, 4.65, 53.8], [3.05, 4.58, 53.8], [1.13, 7.38, 52.74], [1.08, 1.86, 52.74], [-3.51, 4.62, 51.64], [-1.21, 6.92, 50.14], [-1.21, 2.31, 50.14], [1.09, 4.61, 48.64], [1.11, 6.47, 47.55], [1.08, 2.75, 47.55], [3.75, 4.61, 46.48], [-1.55, 4.63, 46.48], [1.08, 2.76, 45.41], [1.12, 6.48, 45.41], [1.1, 4.62, 44.32], [-1.21, 2.31, 42.82], [-1.21, 6.92, 42.82], [-3.52, 4.61, 41.32], [1.11, 1.86, 40.23], [1.08, 7.37, 40.23], [-0.86, 4.61, 39.16], [3.06, 4.63, 39.16], [1.08, 7.37, 38.09], [1.12, 1.86, 38.09], [-3.51, 4.62, 37.0], [-1.21, 6.92, 35.5], [-1.21, 2.31, 35.51], [1.09, 4.61, 34.0], [0.99, 6.47, 32.91], [0.98, 2.76, 32.91], [3.61, 4.61, 31.62], [-1.72, 4.62, 32.11], [1.0, 2.73, 30.77], [1.0, 6.5, 30.77], [0.63, 4.62, 29.8], [-2.7, 4.61, 28.54]], "relaxed_positions_A": [[-2.29, 6.9, 6.78], [-0.36, 2.31, 6.76], [0.4, 6.92, 6.76], [-4.61, 4.61, 8.45], [0.0, 4.61, 8.45], [2.31, 4.6, 10.11], [-2.3, 4.63, 10.11], [-2.31, 6.92, 11.72], [-2.31, 2.31, 11.72], [0.0, 2.31, 13.36], [0.0, 6.92, 13.36], [-4.62, 4.62, 14.99], [0.0, 4.62, 14.99], [2.31, 4.62, 16.62], [-2.31, 4.62, 16.62], [2.31, 2.31, 18.25], [-2.31, 2.31, 18.25], [0.0, 2.31, 19.88], [0.0, 6.92, 19.88], [-4.62, 4.62, 21.51], [0.0, 4.62, 21.51], [2.3, 4.61, 23.16], [-2.3, 4.62, 23.11], [2.27, 2.27, 24.77], [-2.35, 2.35, 24.77], [-0.06, 2.02, 26.48], [-0.06, 7.2, 26.48], [0.57, 4.61, 27.19], [-1.15, 2.31, 57.24], [-3.45, 4.62, 55.97], [1.16, 1.85, 54.88], [1.13, 7.38, 54.88], [-0.79, 4.65, 53.8], [3.09, 4.58, 53.8], [1.18, 7.38, 52.74], [1.13, 1.86, 52.74], [-3.47, 4.62, 51.63], [-1.16, 6.92, 50.14], [-1.16, 2.31, 50.14], [1.14, 4.61, 48.64], [1.16, 6.47, 47.55], [1.13, 2.75, 47.55], [3.8, 4.61, 46.48], [-1.51, 4.63, 46.47], [1.13, 2.76, 45.41], [1.17, 6.48, 45.41], [1.15, 4.62, 44.32], [-1.16, 2.31, 42.82], [-1.16, 6.92, 42.82], [-3.47, 4.61, 41.32], [1.16, 1.86, 40.23], [1.13, 7.37, 40.23], [-0.81, 4.61, 39.16], [3.11, 4.63, 39.16], [1.13, 7.37, 38.09], [1.17, 1.86, 38.09], [-3.47, 4.62, 37.0], [-1.16, 6.92, 35.5], [-1.16, 2.31, 35.5], [1.14, 4.61, 34.0], [0.96, 6.47, 32.92], [0.96, 2.76, 32.92], [3.61, 4.61, 31.59], [-1.7, 4.62, 32.13], [1.01, 2.73, 30.76], [1.01, 6.5, 30.76], [0.62, 4.62, 29.8], [-2.7, 4.61, 28.58]], "largest_force_eV_per_A": 0.04}, "notes_on_the_results": {"warnings": ["InSb's bare levels, and so the dipole, are those of its partly filled plane, and may be far from a real surface's. So may the line-up, where the crystals hardly bond.", "r²SCAN inverts InSb's bands, at least with spin–orbit coupling, so its shifts are those of its p and s levels at Γ, which were told apart once beforehand. Its edges are less sure for that.", "Rb₂P₃'s bare levels, and so the dipole, are those of its partly filled plane, and may be far from a real surface's. So may the line-up, where the crystals hardly bond.", "The joined cell has rearranged, moving an atom of Rb in Rb₂P₃ by 2.8 Å, and another search could end elsewhere.", "Alone, the slab of InSb has rearranged, moving an atom of In by 1.4 Å. Its bare levels are that slab's, and the work is measured against it."]}, "run_times": ["structure search with the learned potential PET-MAD and D3 (68 atoms): 122 s on 16 vCPUs (Intel Xeon).", "r²SCAN+rVV10 potentials and edges of a bulk crystal in our DFT code, 2 runs (2 to 10 atoms): 5 to 9 s each on 16 vCPUs (AMD EPYC, Intel Xeon).", "HSE06 band edges of a bulk crystal in our DFT code, 2 runs (2 to 10 atoms): 6 to 11 s each on 16 vCPUs (AMD EPYC).", "r²SCAN+rVV10 relaxation of a slab in our DFT code, 5 runs (28 to 68 atoms): 50 to 473 s each on 16 vCPUs (AMD EPYC, Intel Xeon).", "r²SCAN+rVV10 single point of a slab in our DFT code, 5 runs (28 to 68 atoms): 23 to 332 s each on 16 vCPUs (AMD EPYC, Intel Xeon)."]}